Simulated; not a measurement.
{"formula": "Y10NiZn3", "space_group": "P6_3/mmc", "property": "Bader charges", "method": {"name": "r²SCAN, with Bader's analysis of the density", "program": "our DFT code", "known_error": "In our tests on over 100 crystals, our DFT code's and VASP's mean charges of an element differed by 0.01 e in the median, and by about 0.3 e at most, in perchlorates, where our DFT code's match a calculation with all the electrons."}, "notes": ["A Bader charge is not an oxidation state: in a salt it's usually smaller, and in an alloy it also counts how the atoms share the space.", "Our own script averages the atoms' charges, and gives any maximum of the density on a bond between two like atoms of a non-metal or metalloid to those atoms.", "Electrons between the atoms, as in an electride, count as an atom's unless the density has a maximum there."], "caution": "Some of these results are doubtful; see the notes after them.", "structure": {"cell": {"a": 9.557, "c": 9.448}, "sites": [["Y", "2a", 0, 0, 0], ["Y", "6h", 0.5444, 0.0888, 0.25], ["Y", "12k", 0.2079, 0.4158, 0.0645], ["Ni", "2c", "1/3", "2/3", 0.25], ["Zn", "6h", 0.8834, 0.7668, 0.25]], "relaxed_in": "r²SCAN", "starting_structure": "a guess, made by putting other elements into another crystal's structure, and relaxing or resizing it with learned potentials"}, "values": {"mean_charges_e": {"Y": null, "Ni": -2.75, "Zn": -1.99}, "mean_basin_volumes_Å3": {"Y": 22.3, "Ni": 31.4, "Zn": 34.3}, "electrons_outside_the_atoms_per_formula_unit": null}, "ground_state": {"method": "r²SCAN", "program": "our DFT code", "energy_above_hull_meV_per_atom": 14, "magnetic_order": "none"}, "notes_on_the_results": {"notes": ["The density has maxima away from the nuclei, whose 1.62 electrons per formula unit belong to no atom.", "Some are so faint that a small change of the density could remove them. Y has +1.03 e with them and about +0.87 without, so its charge is not settled.", "The basins leave out 4% of the cell, where the density is under 0.001 electrons per bohr³ or belongs to no atom."]}, "run_times": {"this_property": ["Our DFT code, r²SCAN single point with Bader charges (28 atoms, 162 k-points): 93 s on 16 vCPUs (Intel Xeon)."]}}